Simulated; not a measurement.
{"material": "Fm-3m Rb₂SnCl₆(100) on I23 Bi₁₂SiO₂₀(100)", "family": "junctions of semiconductors and insulators", "design": {"substrate": "Bi12SiO20", "film": "Rb2SnCl6", "fit": 1}, "method": "One abrupt interface between two stoichiometric slabs in vacuum, at 0 K, with the film strained to the substrate. Indices are on the axes of each space group's standard setting. Each crystal was relaxed beforehand in r²SCAN+rVV10 in VASP. The learned potential PET-MAD ranked its faces and endings, and with D3 chose the arrangement, and but for magnetic metals and some other magnets set the film's thinning and inner displacements and each slab's far face, which DFT holds as they are. r²SCAN+rVV10 in our DFT code (PAW, 480 eV, dipole correction) relaxed up to 6 Å on each side of the interface, and the same atoms of each slab alone, for up to three pairs of endings. The values are those of the pair with the highest work of separation less the cost of its two cuts, which is the potential's less what the bare slabs gain in DFT. Band edges are those of the unstrained bulk crystals in HSE06, plus any spin–orbit shift from r²SCAN in VASP, lined up by the atoms' potentials in each slab's middle, and followed to the interface along any field there.", "check_against_measurements": {"summary": "The valence offsets were compared with published measurements on 103 pairs, whatever face was measured, and the conduction offsets on 40, many of them derived from measured gaps. They were 0.91 and 0.93 eV off (root mean square). Half of the valence offsets were within 0.38 eV, but 19 missed by over 1 eV, and the worst by 3.9 eV. Sorted afterwards, those with a face that is said to be made neutral by a partly filled plane, or with a warning of a field, did no better than predicting no change, and those with a gap of over 6 eV were about 1.2 eV off. The work and the dipole are unchecked. About a fifth of the library was added after this comparison: most of its magnets, ordered alloys and semimetals, every crystal of over 24 atoms, and those with Pr, Nd or a noble gas.", "properties": {"valence offset": {"bar": "missed, with a mean error in a change of 0.92 eV, against a bar of 0.35 and 1.76 for predicting no change", "least_change_taken_as_resolved": "0.95 eV"}, "conduction offset": {"bar": "missed, with a mean error in a change of 0.70 eV, against a bar of 0.35 and 1.42 for predicting no change", "least_change_taken_as_resolved": "0.95 eV"}}}, "warnings": ["Only those faces of Bi₁₂SiO₂₀ that have small cells were tried, so it may have one of lower energy.", "Nothing tests how far the two crystals would react in time, or whether this interface could be grown. Other faces, endings or oxygen contents can give very different values."], "caution": "Some of these results are doubtful; see the notes after them.", "substrate": {"formula": "Bi12SiO20", "space_group": "I23", "lattice_lengths_A": [10.07, 10.07, 10.07], "face": "(100)", "cells_in_the_ending": 1, "outer_planes_before_relaxing": "O₂, Bi₄O₂ at 0.5 Å, O₄ at 1.2 Å, Bi₄O₂ at 1.8 Å", "on_the_relaxed_bare_face": "each element's outermost atom lies at a depth of 0.0 Å for O, 0.5 Å for Bi and 3.5 Å for Si", "r2scan_rvv10_gap_without_spin_orbit_coupling_eV": 2.82, "spin_orbit_coupling_included": true, "bare_ionisation_energy_eV": 6.12}, "film": {"formula": "Rb2SnCl6", "space_group": "Fm-3m", "lattice_lengths_A": [10.023, 10.023, 10.023], "face": "(100)", "cells_in_the_ending": 1, "outer_planes_before_relaxing": "RbCl, SnCl₄ at 2.5 Å (the cut goes through a plane of Rb₂Cl₂, and leaves it partly filled, with RbCl)", "on_the_relaxed_bare_face": "each element's outermost atom lies at a depth of 0.0 Å for Cl, 0.4 Å for Rb and 2.5 Å for Sn", "note": "The lattice lengths are the unstrained crystal's, and the bare levels the strained film's.", "r2scan_rvv10_gap_without_spin_orbit_coupling_eV": 2.93, "spin_orbit_coupling_included": true, "bare_ionisation_energy_eV": 6.79}, "fit": "2 cells of Rb₂SnCl₆(100) on 1 of Bi₁₂SiO₂₀(100), with [010] along [001], in 101.4 Å² and 204 atoms; the film is strained by +0.5% and +0.5% in the plane and −0.3% along its normal", "values": {"valence_offset_eV": -0.95, "work_of_separation_J_per_m2": 0.33, "shortest_distance_across_A": 2.81, "interface_dipole_eV": -0.29, "alignment": "staggered (type II), with the lower conduction edge in Rb₂SnCl₆ and the higher valence edge in Bi₁₂SiO₂₀"}, "standard_errors": {}, "definitions": {"valence_offset_eV": "The film's valence edge less the substrate's.", "work_of_separation_J_per_m2": "The energy to part the interface into two relaxed slabs, with the film still strained.", "shortest_distance_across_A": "The shortest distance between an atom of the substrate and one of the film.", "interface_dipole_eV": "How far joining raises the film's levels against the substrate's, from where a common vacuum level puts them."}, "search": ["the learned potential PET-MAD, with D3's dispersion, relaxed 64 placings of 2 pairs of endings, and has a work of separation of 0.32 J/m² for this one", "Bi₁₂SiO₂₀ ends, before relaxing and in one cell of its face, in O₂, Bi₄O₂ at 0.5 Å, O₄ at 1.2 Å, Bi₄O₂ at 1.8 Å", "Rb₂SnCl₆ ends, before relaxing and in one cell of its face, in RbCl, SnCl₄ at 2.5 Å (the cut goes through a plane of Rb₂Cl₂, and leaves it partly filled, with RbCl)"], "bonding": "shortest distance across 2.81 Å (Rb–O, the film's atom first); contacts within 1.17 times their covalent radii and 0.7 Å of both atoms' shortest: Rb–O 5.9 per nm² at 2.81–3.26 Å", "structure": {"cell_A": [[10.07, 0.0, 0.0], [0.0, 10.07, 0.0], [0.0, 0.0, 56.0]], "symbols": "O O Bi Bi O O Si O O Bi Bi O O O O Bi Bi Bi Bi O O O O O O O O Bi Bi Bi Bi O O O O Bi Bi O O Si O O Bi Bi O O O O Bi Bi Bi Bi O O O O O O O O Bi Bi Bi Bi O O O O Bi Bi O O Si O O Bi Bi O O O O Bi Bi Bi Bi O O O O O O O O Bi Bi Bi Bi O O O O Bi Bi O O Si O O Bi Bi O O O O Bi Bi Bi Bi O O O O O O O O Bi Bi Bi Bi O O Rb Cl Sn Cl Cl Cl Cl Cl Rb Rb Cl Sn Cl Cl Cl Cl Cl Rb Rb Cl Sn Cl Cl Cl Cl Cl Rb Rb Cl Sn Cl Cl Cl Cl Cl Rb Rb Cl Sn Cl Cl Cl Cl Cl Rb Rb Cl Sn Cl Cl Cl Cl Cl Rb Rb Cl Sn Cl Cl Cl Cl Cl Rb Rb Cl Sn Cl Cl Cl Cl Cl Rb", "substrate_atoms": 132, "positions_from_the_learned_potential_A": [[1.05, 0.92, 7.33], [9.02, 9.15, 7.33], [8.55, 3.18, 8.42], [1.53, 6.9, 8.42], [6.21, 7.88, 8.1], [3.87, 2.19, 8.1], [0.0, 10.07, 8.14], [3.35, 7.79, 8.59], [6.72, 2.29, 8.59], [1.94, 2.8, 8.03], [8.13, 7.27, 8.03], [0.87, 9.04, 9.12], [9.2, 1.03, 9.12], [7.61, 5.08, 9.24], [2.47, 5.0, 9.24], [6.78, 9.98, 9.74], [3.29, 0.09, 9.75], [4.93, 6.88, 9.68], [5.15, 3.19, 9.68], [8.15, 8.01, 10.04], [1.92, 2.06, 10.03], [9.56, 3.5, 10.35], [0.52, 6.58, 10.35], [4.96, 1.32, 10.62], [5.11, 8.76, 10.62], [3.22, 6.86, 11.26], [6.86, 3.22, 11.27], [9.92, 8.38, 11.29], [0.15, 1.69, 11.29], [2.03, 5.13, 11.31], [8.04, 4.95, 11.31], [2.48, 9.91, 11.7], [7.59, 0.16, 11.7], [6.05, 5.95, 12.15], [4.03, 4.12, 12.14], [3.28, 8.24, 12.94], [6.79, 1.83, 12.94], [1.34, 2.56, 12.95], [8.73, 7.51, 12.95], [5.04, 5.04, 13.08], [8.73, 2.56, 13.21], [1.34, 7.51, 13.21], [6.79, 8.24, 13.23], [3.28, 1.83, 13.23], [5.99, 4.08, 14.03], [4.08, 5.99, 14.03], [2.48, 0.13, 14.42], [7.59, 9.94, 14.42], [1.83, 4.89, 14.84], [8.24, 5.18, 14.84], [9.92, 1.76, 14.91], [0.15, 8.31, 14.91], [3.05, 3.05, 15.07], [7.02, 7.02, 15.07], [4.9, 8.73, 15.56], [5.17, 1.34, 15.56], [9.94, 6.38, 15.64], [0.13, 3.69, 15.64], [8.08, 1.99, 16.13], [1.99, 8.08, 16.13], [4.89, 3.28, 16.29], [5.18, 6.79, 16.29], [6.86, 0.15, 16.36], [3.21, 9.92, 16.36], [7.51, 4.9, 16.78], [2.56, 5.17, 16.78], [0.95, 0.95, 17.16], [9.12, 9.12, 17.16], [8.31, 3.21, 17.97], [1.76, 6.86, 17.97], [6.38, 7.59, 17.98], [3.69, 2.48, 17.98], [0.0, 0.0, 18.12], [3.69, 7.59, 18.25], [6.38, 2.48, 18.25], [1.76, 3.21, 18.26], [8.31, 6.86, 18.26], [0.95, 9.12, 19.07], [9.12, 0.95, 19.07], [7.51, 5.17, 19.46], [2.56, 4.9, 19.46], [6.86, 9.92, 19.88], [3.21, 0.15, 19.88], [4.89, 6.79, 19.94], [5.18, 3.28, 19.94], [8.08, 8.08, 20.1], [1.99, 1.99, 20.1], [9.94, 3.69, 20.59], [0.13, 6.38, 20.59], [4.9, 1.34, 20.68], [5.17, 8.73, 20.68], [3.05, 7.02, 21.16], [7.02, 3.05, 21.16], [9.92, 8.31, 21.32], [0.15, 1.76, 21.32], [1.83, 5.18, 21.39], [8.24, 4.89, 21.39], [2.44, 9.91, 21.79], [7.62, 0.16, 21.79], [6.08, 5.85, 22.26], [3.99, 4.19, 22.25], [3.27, 8.3, 23.0], [6.79, 1.77, 23.0], [1.32, 2.55, 23.0], [8.75, 7.52, 22.99], [5.02, 5.03, 23.19], [8.72, 2.55, 23.31], [1.35, 7.52, 23.31], [6.83, 8.23, 23.26], [3.23, 1.83, 23.28], [5.74, 3.97, 24.23], [4.26, 6.13, 24.17], [2.51, 0.11, 24.46], [7.54, 9.95, 24.45], [1.84, 4.79, 25.07], [8.2, 5.24, 25.08], [9.71, 1.83, 25.09], [0.35, 8.21, 25.09], [3.06, 2.93, 25.11], [6.99, 7.11, 25.09], [4.93, 8.8, 25.81], [5.12, 1.28, 25.81], [9.94, 6.34, 25.87], [0.11, 3.7, 25.88], [7.86, 2.06, 26.1], [2.2, 8.0, 26.11], [4.91, 3.41, 26.26], [5.11, 6.67, 26.19], [6.84, 0.2, 26.4], [3.21, 9.87, 26.41], [6.88, 4.98, 26.65], [3.16, 5.06, 26.63], [7.59, 7.59, 48.25], [0.05, 5.07, 48.67], [0.05, 5.08, 46.21], [2.49, 5.07, 46.19], [7.68, 5.08, 46.18], [0.05, 7.52, 46.19], [0.05, 2.63, 46.18], [0.05, 5.09, 43.77], [2.57, 7.6, 43.71], [7.6, 7.6, 43.62], [0.05, 0.05, 43.61], [0.05, 0.05, 41.17], [7.53, 5.07, 41.17], [2.64, 5.1, 41.17], [0.07, 2.5, 41.17], [0.03, 7.67, 41.17], [0.05, 0.05, 38.73], [7.6, 7.6, 38.67], [2.57, 7.6, 38.67], [0.05, 5.08, 38.61], [0.05, 5.08, 36.17], [2.5, 5.07, 36.17], [7.67, 5.1, 36.17], [0.07, 7.53, 36.17], [0.03, 2.63, 36.17], [0.04, 5.08, 33.73], [2.6, 7.65, 33.71], [7.65, 7.57, 33.7], [0.1, 0.05, 32.96], [0.05, 0.03, 30.49], [7.53, 4.94, 31.41], [2.61, 5.24, 31.43], [0.79, 2.35, 30.44], [9.37, 7.79, 30.51], [10.06, 0.01, 27.89], [1.67, 6.51, 28.56], [2.56, 2.56, 48.25], [5.08, 0.03, 48.67], [5.09, 0.04, 46.21], [7.53, 0.04, 46.19], [2.64, 0.05, 46.18], [5.08, 2.48, 46.19], [5.09, 7.67, 46.18], [5.09, 0.05, 43.77], [7.6, 2.57, 43.71], [2.57, 2.57, 43.62], [5.08, 5.08, 43.61], [5.09, 5.08, 41.17], [2.5, 0.03, 41.17], [7.67, 0.06, 41.17], [5.1, 7.53, 41.17], [5.07, 2.63, 41.17], [5.08, 5.08, 38.73], [2.57, 2.57, 38.67], [7.6, 2.57, 38.67], [5.09, 0.05, 38.61], [5.09, 0.05, 36.17], [7.53, 0.03, 36.17], [2.64, 0.06, 36.17], [5.1, 2.5, 36.17], [5.07, 7.67, 36.17], [5.08, 0.08, 33.72], [7.57, 2.51, 33.68], [2.55, 2.58, 33.64], [5.08, 4.99, 33.82], [5.07, 5.1, 31.41], [2.36, 9.36, 30.34], [7.8, 0.77, 30.44], [5.21, 7.52, 31.48], [4.93, 2.68, 31.2], [5.06, 5.25, 28.98], [8.34, 3.53, 28.58]], "relaxed_positions_A": [[1.05, 0.92, 7.33], [9.02, 9.15, 7.33], [8.55, 3.18, 8.42], [1.53, 6.9, 8.42], [6.21, 7.88, 8.1], [3.87, 2.19, 8.1], [0.0, 10.07, 8.14], [3.35, 7.79, 8.59], [6.72, 2.29, 8.59], [1.94, 2.8, 8.03], [8.13, 7.27, 8.03], [0.87, 9.04, 9.12], [9.2, 1.03, 9.12], [7.61, 5.08, 9.24], [2.47, 5.0, 9.24], [6.78, 9.98, 9.74], [3.29, 0.09, 9.75], [4.93, 6.88, 9.68], [5.15, 3.19, 9.68], [8.15, 8.01, 10.04], [1.92, 2.06, 10.03], [9.56, 3.5, 10.35], [0.52, 6.58, 10.35], [4.96, 1.32, 10.62], [5.11, 8.76, 10.62], [3.22, 6.86, 11.26], [6.86, 3.22, 11.27], [9.92, 8.38, 11.29], [0.15, 1.69, 11.29], [2.03, 5.13, 11.31], [8.04, 4.95, 11.31], [2.48, 9.91, 11.7], [7.59, 0.16, 11.7], [6.05, 5.95, 12.15], [4.03, 4.12, 12.14], [3.28, 8.24, 12.94], [6.79, 1.83, 12.94], [1.34, 2.56, 12.95], [8.73, 7.51, 12.95], [5.04, 5.04, 13.08], [8.73, 2.56, 13.21], [1.34, 7.51, 13.21], [6.79, 8.24, 13.23], [3.28, 1.83, 13.23], [5.99, 4.08, 14.03], [4.08, 5.99, 14.03], [2.48, 0.13, 14.42], [7.59, 9.94, 14.42], [1.83, 4.89, 14.84], [8.24, 5.18, 14.84], [9.92, 1.76, 14.91], [0.15, 8.31, 14.91], [3.05, 3.05, 15.07], [7.02, 7.02, 15.07], [4.9, 8.73, 15.56], [5.17, 1.34, 15.56], [9.94, 6.38, 15.64], [0.13, 3.69, 15.64], [8.08, 1.99, 16.13], [1.99, 8.08, 16.13], [4.89, 3.28, 16.29], [5.18, 6.79, 16.29], [6.86, 0.15, 16.36], [3.21, 9.92, 16.36], [7.51, 4.9, 16.78], [2.56, 5.17, 16.78], [0.95, 0.95, 17.16], [9.12, 9.12, 17.16], [8.31, 3.21, 17.97], [1.76, 6.86, 17.97], [6.38, 7.59, 17.98], [3.69, 2.48, 17.98], [0.0, 0.0, 18.12], [3.69, 7.59, 18.25], [6.38, 2.48, 18.25], [1.76, 3.21, 18.26], [8.31, 6.86, 18.26], [0.95, 9.12, 19.07], [9.12, 0.95, 19.07], [7.51, 5.17, 19.46], [2.56, 4.9, 19.46], [6.86, 9.92, 19.88], [3.21, 0.15, 19.88], [4.89, 6.79, 19.94], [5.18, 3.28, 19.94], [8.08, 8.08, 20.1], [1.99, 1.99, 20.1], [9.94, 3.69, 20.59], [0.13, 6.38, 20.59], [4.9, 1.34, 20.68], [5.17, 8.73, 20.68], [3.05, 7.02, 21.16], [7.02, 3.05, 21.16], [9.92, 8.31, 21.32], [0.15, 1.76, 21.32], [1.83, 5.18, 21.39], [8.24, 4.89, 21.39], [2.44, 9.91, 21.78], [7.62, 0.16, 21.78], [6.08, 5.86, 22.25], [3.99, 4.19, 22.25], [3.26, 8.3, 22.99], [6.8, 1.77, 22.99], [1.32, 2.55, 22.99], [8.75, 7.52, 22.99], [5.02, 5.03, 23.18], [8.72, 2.54, 23.31], [1.35, 7.52, 23.3], [6.84, 8.23, 23.26], [3.23, 1.84, 23.27], [5.76, 3.96, 24.22], [4.27, 6.12, 24.18], [2.51, 0.12, 24.45], [7.53, 9.95, 24.45], [1.84, 4.8, 25.08], [8.2, 5.24, 25.08], [9.71, 1.84, 25.09], [0.35, 8.21, 25.09], [3.06, 2.94, 25.11], [6.99, 7.11, 25.09], [4.92, 8.8, 25.79], [5.13, 1.28, 25.8], [9.95, 6.34, 25.86], [0.11, 3.71, 25.87], [7.86, 2.05, 26.1], [2.2, 8.0, 26.1], [4.92, 3.4, 26.23], [5.12, 6.68, 26.19], [6.84, 0.19, 26.39], [3.21, 9.88, 26.4], [6.9, 4.98, 26.65], [3.15, 5.07, 26.64], [7.59, 7.59, 48.2], [0.04, 5.07, 48.63], [0.05, 5.07, 46.16], [2.49, 5.07, 46.14], [7.67, 5.08, 46.13], [0.04, 7.52, 46.14], [0.05, 2.63, 46.13], [0.05, 5.08, 43.72], [2.56, 7.6, 43.66], [7.6, 7.6, 43.58], [0.04, 0.04, 43.56], [0.05, 0.05, 41.12], [7.53, 5.06, 41.12], [2.63, 5.1, 41.12], [0.06, 2.49, 41.12], [0.03, 7.67, 41.12], [0.04, 0.04, 38.68], [7.6, 7.6, 38.62], [2.56, 7.6, 38.62], [0.05, 5.08, 38.56], [0.05, 5.08, 36.12], [2.49, 5.06, 36.12], [7.67, 5.1, 36.13], [0.06, 7.53, 36.12], [0.03, 2.63, 36.13], [0.04, 5.08, 33.69], [2.59, 7.67, 33.66], [7.67, 7.58, 33.64], [0.08, 0.05, 32.96], [0.05, 0.03, 30.48], [7.53, 4.94, 31.4], [2.61, 5.23, 31.44], [0.83, 2.33, 30.43], [9.33, 7.8, 30.49], [10.07, 0.01, 27.89], [1.69, 6.51, 28.57], [2.55, 2.55, 48.2], [5.08, 0.03, 48.63], [5.08, 0.04, 46.16], [7.52, 0.03, 46.14], [2.64, 0.05, 46.13], [5.08, 2.48, 46.14], [5.08, 7.67, 46.13], [5.08, 0.05, 43.72], [7.6, 2.56, 43.66], [2.56, 2.56, 43.58], [5.08, 5.08, 43.56], [5.08, 5.08, 41.12], [2.49, 0.03, 41.12], [7.67, 0.06, 41.12], [5.1, 7.53, 41.12], [5.06, 2.63, 41.12], [5.08, 5.08, 38.68], [2.56, 2.56, 38.62], [7.6, 2.56, 38.62], [5.08, 0.05, 38.56], [5.08, 0.05, 36.12], [7.53, 0.03, 36.12], [2.63, 0.06, 36.13], [5.1, 2.49, 36.12], [5.06, 7.67, 36.13], [5.08, 0.07, 33.68], [7.56, 2.49, 33.63], [2.52, 2.57, 33.6], [5.08, 5.02, 33.81], [5.07, 5.1, 31.4], [2.35, 9.32, 30.36], [7.81, 0.8, 30.44], [5.21, 7.52, 31.44], [4.93, 2.67, 31.26], [5.04, 5.2, 28.99], [8.37, 3.55, 28.57]], "largest_force_eV_per_A": 0.047}, "notes_on_the_results": {"known_limit": "Our DFT code often warns that a k-mesh, which is shifted off Γ, lacks the crystal's symmetry. For 107 bulk crystals with that warning, the HSE06 gaps were within 0.1 eV of VASP's. Its effect on the slabs is untested. ", "warnings": ["Rb₂SnCl₆'s bare levels, and so the dipole, are those of its partly filled plane, and may be far from a real surface's. So may the line-up, where the crystals hardly bond.", "The joined cell has rearranged, moving an atom of Rb in Rb₂SnCl₆ by 1.4 Å, and another search could end elsewhere."]}, "run_times": ["structure search with the learned potential PET-MAD and D3 (204 atoms): 1,452 s on 16 vCPUs (AMD EPYC).", "r²SCAN+rVV10 potentials and edges of a bulk crystal in our DFT code, 2 runs (9 to 33 atoms): 10 to 11 s each on 16 vCPUs (AMD EPYC).", "HSE06 band edges of a bulk crystal in our DFT code (33 atoms): 18 s on 60 vCPUs (AMD EPYC).", "HSE06 band edges of a bulk crystal in our DFT code (9 atoms): 7 s on 16 vCPUs (AMD EPYC).", "r²SCAN+rVV10 relaxation of a slab in our DFT code, 5 runs (72 to 204 atoms): 38 to 589 s each on 16 vCPUs (Intel Xeon).", "r²SCAN+rVV10 single point of a slab in our DFT code, 5 runs (72 to 204 atoms): 33 to 232 s each on 16 vCPUs (Intel Xeon)."]}